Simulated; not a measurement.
{"series": "Ordered monolayers: R = undecyl; bare Cu(111); 3.64 molecules per nm²", "what_changes": "the head", "about": "These values are gathered from the members' own records, and the series may have further members that aren't given here. A pair of members is compared in the methods that have both. The methods disagree on it if two put it in opposite orders, each by more than any stated margin, and it's otherwise too close to tell if one is within that margin. Signs are counted likewise. A percentage is null where the mean size is within the margin. Agreement between methods doesn't show that they're right.", "quantities": [{"quantity": "the energy of the equation, per molecule, in eV", "methods_and_checks": ["Plane-wave PAW DFT in VASP 6.6.1, at 0 K with no vibrations. rev-vdW-DF2 relaxed the structures, and r²SCAN+rVV10, optB88-vdW and BEEF-vdW are single points on those. These calculations missed our marks against measured monolayers, as their changes of work function are off by 69 to 87%, mostly too negative, and their energies are unchecked. A second, harder search of 55 random layers found a packing over 0.1 eV lower for 3 of them, by up to 0.3 eV (16%). It moved their changes of work function, which depend strongly on the packing, by about 0.14 eV (12%) on average, and by up to 1.6 eV."], "members": [{"member": "R–COOH → RCOO* + ½ H₂", "rev-vdW-DF2": -1.43, "r²SCAN+rVV10": -1.64, "optB88-vdW": -1.88, "BEEF-vdW": -1.15}, {"member": "R–PO(OH)₂ → RPO₃H* + ½ H₂", "rev-vdW-DF2": -2.14, "r²SCAN+rVV10": -2.5, "optB88-vdW": -2.63, "BEEF-vdW": -1.42}, {"member": "R–SH → RS* + ½ H₂", "rev-vdW-DF2": -2.0, "r²SCAN+rVV10": -2.28, "optB88-vdW": -2.34, "BEEF-vdW": -1.3}], "agreement": {"margin": 0.1, "all methods": {"on_each_member's_sign": {"agree": 3, "disagree": 0}, "on_each_pair's_order": {"agree": 3, "disagree": 0}}, "r²SCAN+rVV10 against rev-vdW-DF2": {"on_each_member's_sign": {"agree": 3, "disagree": 0}, "on_each_pair's_order": {"agree": 3, "disagree": 0}, "mean_difference": -0.283, "mean_absolute_difference_as_percent_of_the_mean_size": 15.3, "mean_absolute_difference_in_changes_between_members_as_percent_of_their_mean_size": 21.1}, "optB88-vdW against rev-vdW-DF2": {"on_each_member's_sign": {"agree": 3, "disagree": 0}, "on_each_pair's_order": {"agree": 3, "disagree": 0}, "mean_difference": -0.427, "mean_absolute_difference_as_percent_of_the_mean_size": 23.0, "mean_absolute_difference_in_changes_between_members_as_percent_of_their_mean_size": 21.1}, "BEEF-vdW against rev-vdW-DF2": {"on_each_member's_sign": {"agree": 3, "disagree": 0}, "on_each_pair's_order": {"agree": 3, "disagree": 0}, "mean_difference": 0.567, "mean_absolute_difference_as_percent_of_the_mean_size": 30.5, "mean_absolute_difference_in_changes_between_members_as_percent_of_their_mean_size": 62.0}}}, {"quantity": "the change of work function, in eV", "methods_and_checks": ["Plane-wave PAW DFT in VASP 6.6.1, at 0 K with no vibrations. rev-vdW-DF2 relaxed the structures, and r²SCAN+rVV10, optB88-vdW and BEEF-vdW are single points on those. These calculations missed our marks against measured monolayers, as their changes of work function are off by 69 to 87%, mostly too negative, and their energies are unchecked. A second, harder search of 55 random layers found a packing over 0.1 eV lower for 3 of them, by up to 0.3 eV (16%). It moved their changes of work function, which depend strongly on the packing, by about 0.14 eV (12%) on average, and by up to 1.6 eV."], "members": [{"member": "R–COOH → RCOO* + ½ H₂", "rev-vdW-DF2": -0.86, "r²SCAN+rVV10": -0.92, "optB88-vdW": -0.81, "BEEF-vdW": -0.71}, {"member": "R–PO(OH)₂ → RPO₃H* + ½ H₂", "rev-vdW-DF2": -1.0, "r²SCAN+rVV10": -1.05, "optB88-vdW": -1.01, "BEEF-vdW": -0.86}, {"member": "R–SH → RS* + ½ H₂", "rev-vdW-DF2": -1.02, "r²SCAN+rVV10": -1.05, "optB88-vdW": -0.96, "BEEF-vdW": -0.88}], "agreement": {"margin": 0.3, "all methods": {"on_each_member's_sign": {"agree": 3, "disagree": 0}, "on_each_pair's_order": {"agree": 0, "disagree": 0, "too_close_to_tell": 3}}, "r²SCAN+rVV10 against rev-vdW-DF2": {"on_each_member's_sign": {"agree": 3, "disagree": 0}, "on_each_pair's_order": {"agree": 0, "disagree": 0, "too_close_to_tell": 3}, "mean_difference": -0.0467, "mean_absolute_difference_as_percent_of_the_mean_size": 4.9, "mean_absolute_difference_in_changes_between_members_as_percent_of_their_mean_size": null}, "optB88-vdW against rev-vdW-DF2": {"on_each_member's_sign": {"agree": 3, "disagree": 0}, "on_each_pair's_order": {"agree": 0, "disagree": 0, "too_close_to_tell": 3}, "mean_difference": 0.0333, "mean_absolute_difference_as_percent_of_the_mean_size": 4.2, "mean_absolute_difference_in_changes_between_members_as_percent_of_their_mean_size": null}, "BEEF-vdW against rev-vdW-DF2": {"on_each_member's_sign": {"agree": 3, "disagree": 0}, "on_each_pair's_order": {"agree": 0, "disagree": 0, "too_close_to_tell": 3}, "mean_difference": 0.143, "mean_absolute_difference_as_percent_of_the_mean_size": 14.9, "mean_absolute_difference_in_changes_between_members_as_percent_of_their_mean_size": null}}}]}